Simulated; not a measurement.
{"material": "Pnma Ca₃SiO(100) on P2₁3 RuSi(110)", "family": "junctions of semiconductors and insulators", "design": {"substrate": "RuSi", "film": "Ca3SiO", "fit": 1}, "method": "One abrupt interface between two stoichiometric slabs in vacuum, at 0 K, with the film strained to the substrate. Indices are on the axes of each space group's standard setting. Each crystal was relaxed beforehand in r²SCAN+rVV10 in VASP. The learned potential PET-MAD ranked its faces and endings, and with D3 chose the arrangement, and but for magnetic metals and some other magnets set the film's thinning and inner displacements and each slab's far face, which DFT holds as they are. r²SCAN+rVV10 in our DFT code (PAW, 480 eV, dipole correction) relaxed up to 6 Å on each side of the interface, and the same atoms of each slab alone, for up to three pairs of endings. The values are those of the pair with the highest work of separation less the cost of its two cuts, which is the potential's less what the bare slabs gain in DFT. Band edges are those of the unstrained bulk crystals in HSE06, plus any spin–orbit shift from r²SCAN in VASP, lined up by the atoms' potentials in each slab's middle, and followed to the interface along any field there.", "check_against_measurements": {"summary": "The valence offsets were compared with published measurements on 103 pairs, whatever face was measured, and the conduction offsets on 40, many of them derived from measured gaps. They were 0.91 and 0.93 eV off (root mean square). Half of the valence offsets were within 0.38 eV, but 19 missed by over 1 eV, and the worst by 3.9 eV. Sorted afterwards, those with a face that is said to be made neutral by a partly filled plane, or with a warning of a field, did no better than predicting no change, and those with a gap of over 6 eV were about 1.2 eV off. The work and the dipole are unchecked. About a fifth of the library was added after this comparison: most of its magnets, ordered alloys and semimetals, every crystal of over 24 atoms, and those with Pr, Nd or a noble gas.", "properties": {"valence offset": {"bar": "missed, with a mean error in a change of 0.92 eV, against a bar of 0.35 and 1.76 for predicting no change", "least_change_taken_as_resolved": "0.95 eV"}, "conduction offset": {"bar": "missed, with a mean error in a change of 0.70 eV, against a bar of 0.35 and 1.42 for predicting no change", "least_change_taken_as_resolved": "0.95 eV"}}}, "warnings": ["Nothing tests how far the two crystals would react in time, or whether this interface could be grown. Other faces, endings or oxygen contents can give very different values."], "caution": "Some of these results are doubtful; see the notes after them.", "substrate": {"formula": "RuSi", "space_group": "P2_13", "lattice_lengths_A": [4.701, 4.701, 4.701], "face": "(110)", "cells_in_the_ending": 1, "outer_planes_before_relaxing": "Si, RuSi at 0.6 Å, Ru₂ at 1.4 Å, RuSi at 2.2 Å", "on_the_relaxed_bare_face": "each element's outermost atom lies at a depth of 0.0 Å for Si and 0.5 Å for Ru", "hse06_gap_eV": 0.7, "r2scan_rvv10_gap_without_spin_orbit_coupling_eV": 0.3, "spin_orbit_coupling_included": true, "bare_ionisation_energy_eV": 5.52, "bare_electron_affinity_eV": 4.82}, "film": {"formula": "Ca3SiO", "space_group": "Pnma", "lattice_lengths_A": [6.632, 9.374, 6.652], "face": "(100)", "cells_in_the_ending": 1, "outer_planes_before_relaxing": "Ca₂, Ca₂Si₂O₂ at 1.6 Å (the cut goes through a plane of Ca₄, and leaves it partly filled, with Ca₂)", "on_the_relaxed_bare_face": "each element's outermost atom lies at a depth of 0.0 Å for Ca, 1.2 Å for O and 1.4 Å for Si", "note": "The lattice lengths are the unstrained crystal's, and the bare levels the strained film's.", "hse06_gap_eV": 0.55, "r2scan_rvv10_gap_without_spin_orbit_coupling_eV": 0.27, "spin_orbit_coupling_included": false, "bare_ionisation_energy_eV": 1.94, "bare_electron_affinity_eV": 1.39}, "fit": "1 cell of Ca₃SiO(100) on 2 of RuSi(110), with [001] along [1-10], in 62.5 Å² and 182 atoms; the film is strained by +0.3% and −0.1% in the plane and +0.1% along its normal", "values": {"valence_offset_eV": 0.51, "conduction_offset_eV": 0.37, "work_of_separation_J_per_m2": 2.16, "shortest_distance_across_A": 2.46, "interface_dipole_eV": -3.07, "alignment": "staggered (type II), with the lower conduction edge in RuSi and the higher valence edge in Ca₃SiO"}, "standard_errors": {"valence_offset_eV": 0.2, "conduction_offset_eV": 0.2, "interface_dipole_eV": 0.2}, "definitions": {"valence_offset_eV": "The film's valence edge less the substrate's.", "conduction_offset_eV": "The film's conduction edge less the substrate's.", "work_of_separation_J_per_m2": "The energy to part the interface into two relaxed slabs, with the film still strained.", "shortest_distance_across_A": "The shortest distance between an atom of the substrate and one of the film.", "interface_dipole_eV": "How far joining raises the film's levels against the substrate's, from where a common vacuum level puts them.", "standard_errors": "Rough allowances for tied endings, a field in a slab, charge in r²SCAN's bands or a semimetal's gap on the k-mesh. They aren't statistical, and leave out the method's own error."}, "search": ["the learned potential PET-MAD, with D3's dispersion, relaxed 64 placings of 3 pairs of endings, and has a work of separation of 2.27 J/m² for this one", "RuSi ends, before relaxing and in one cell of its face, in Si, RuSi at 0.6 Å, Ru₂ at 1.4 Å, RuSi at 2.2 Å", "Ca₃SiO ends, before relaxing and in one cell of its face, in Ca₂, Ca₂Si₂O₂ at 1.6 Å (the cut goes through a plane of Ca₄, and leaves it partly filled, with Ca₂)"], "other_endings": ["in the same DFT with Ca₃SiO ending in Ca₂, Ca₂Si₂O₂ at 1.7 Å (the cut goes through a plane of Ca₄, and leaves it partly filled, with Ca₂), which ranks 0.03 J/m² behind: valence offset +0.49 eV, conduction offset +0.35 eV, dipole −3.07 eV and work of separation 2.16 J/m², with a bare ionisation energy of 1.96 eV for Ca₃SiO and Si–Si nearest across (its joined cell's furthest atom, of Ca, moved 0.59 Å; less sure, for charge in r²SCAN's own bands and states deep in a bare slab's gap)", "in the same DFT with Ca₃SiO ending in Ca₂, Ca₂Si₂O₂ at 1.7 Å (the cut goes through a plane of Ca₄, and leaves it partly filled, with Ca₂), which ranks 0.03 J/m² behind: valence offset +0.52 eV, conduction offset +0.37 eV, dipole −3.06 eV and work of separation 2.16 J/m², with a bare ionisation energy of 1.95 eV for Ca₃SiO and Si–Si nearest across (its joined cell's furthest atom, of Ca, moved 3.21 Å; less sure, for charge in r²SCAN's own bands, states deep in a bare slab's gap, a rearranged joined cell and a rearranged bare slab)", "another pair of endings ties with the first, in this ranking or in the potential's alone, so its values could have come first"], "bonding": "shortest distance across 2.46 Å (Si–Si, the film's atom first); contacts within 1.17 times their covalent radii and 0.7 Å of both atoms' shortest: Si–Si 3.2 per nm² at 2.46–2.48 Å, Ca–Ru 9.6 per nm² at 2.93–3.11 Å, Ca–Si 14.4 per nm² at 3.05–3.28 Å", "structure": {"cell_A": [[0.0, 6.648, 0.0], [-9.402, 0.0, 0.0], [0.0, 0.0, 60.48]], "symbols": "Si Ru Si Ru Ru Ru Si Si Si Ru Si Ru Ru Ru Si Si Si Ru Si Ru Ru Ru Si Si Si Ru Si Ru Ru Ru Si Si Si Ru Si Ru Ru Ru Si Si Si Ru Si Ru Ru Ru Si Si Si Ru Si Ru Ru Ru Si Si Si Ru Si Ru Ru Ru Si Si Si Ru Si Ru Ru Ru Si Si Si Ru Si Ru Ru Ru Si Si Si Ru Si Ru Ru Ru Si Si Si Ru Si Ru Ru Ru Si Si Si Ru Si Ru Ru Ru Si Si Si Ru Si Ru Ru Ru Si Si Ca Ca Si Ca O O Ca Si Ca Ca Ca Ca Si Ca O O Ca Si Ca Ca Ca Ca Si Ca O O Ca Si Ca Ca Ca Ca Si Ca O O Ca Si Ca Ca Ca Ca Si Ca O O Ca Si Ca Ca Ca Ca Si Ca O O Ca Si Ca Ca Ca Ca Si Ca O O Ca Si Ca Ca", "substrate_atoms": 112, "positions_from_the_learned_potential_A": [[-1.86, 3.23, 7.22], [-4.18, 2.63, 7.74], [-2.81, 0.64, 7.89], [-0.48, 0.1, 8.49], [-2.8, 5.0, 8.61], [-1.78, 2.42, 9.43], [-0.39, 4.45, 9.16], [-4.26, 1.73, 9.96], [-1.91, 6.61, 10.41], [-4.16, 5.86, 11.0], [-2.75, 3.95, 11.0], [-0.56, 3.34, 11.81], [-2.9, 1.66, 11.89], [-1.79, 5.78, 12.66], [-0.41, 1.08, 12.66], [-4.29, 4.99, 13.24], [-1.94, 3.32, 13.74], [-4.14, 2.53, 14.32], [-2.76, 0.58, 14.32], [-0.56, 0.0, 15.12], [-2.92, 4.99, 15.19], [-1.79, 2.46, 15.99], [-0.41, 4.4, 15.99], [-4.29, 1.66, 16.57], [-1.94, 0.0, 17.06], [-4.14, 5.85, 17.65], [-2.76, 3.91, 17.65], [-0.56, 3.32, 18.45], [-2.92, 1.66, 18.51], [-1.79, 5.78, 19.31], [-0.41, 1.08, 19.31], [-4.29, 4.99, 19.89], [-1.94, 3.32, 20.39], [-4.14, 2.53, 20.97], [-2.76, 0.58, 20.97], [-0.56, 0.0, 21.77], [-2.92, 4.99, 21.83], [-1.79, 2.46, 22.63], [-0.41, 4.4, 22.63], [-4.29, 1.66, 23.22], [-1.94, 0.0, 23.71], [-4.14, 5.85, 24.3], [-2.76, 3.91, 24.3], [-0.55, 3.31, 25.09], [-2.91, 1.65, 25.16], [-1.8, 5.77, 25.93], [-0.4, 1.03, 25.96], [-4.28, 5.01, 26.52], [-1.95, 3.22, 26.99], [-4.16, 2.51, 27.62], [-2.73, 0.54, 27.76], [-0.46, 6.65, 28.33], [-2.86, 4.87, 28.41], [-1.83, 2.4, 29.23], [-0.47, 4.35, 28.95], [-4.31, 1.61, 29.93], [-6.56, 3.23, 7.22], [-8.88, 2.63, 7.74], [-7.51, 0.64, 7.89], [-5.18, 0.1, 8.49], [-7.5, 5.0, 8.61], [-6.48, 2.42, 9.43], [-5.09, 4.45, 9.16], [-8.96, 1.73, 9.96], [-6.61, 6.61, 10.41], [-8.86, 5.86, 11.0], [-7.45, 3.95, 11.0], [-5.26, 3.34, 11.81], [-7.6, 1.66, 11.89], [-6.49, 5.78, 12.66], [-5.11, 1.08, 12.66], [-8.99, 4.99, 13.24], [-6.64, 3.32, 13.74], [-8.84, 2.53, 14.32], [-7.46, 0.58, 14.32], [-5.27, 0.0, 15.12], [-7.62, 4.99, 15.19], [-6.49, 2.46, 15.99], [-5.11, 4.4, 15.99], [-8.99, 1.66, 16.57], [-6.64, 0.0, 17.06], [-8.84, 5.85, 17.65], [-7.46, 3.91, 17.65], [-5.27, 3.32, 18.45], [-7.62, 1.66, 18.51], [-6.49, 5.78, 19.31], [-5.11, 1.08, 19.31], [-8.99, 4.99, 19.89], [-6.64, 3.32, 20.39], [-8.84, 2.53, 20.97], [-7.46, 0.58, 20.97], [-5.27, 0.0, 21.77], [-7.62, 4.99, 21.83], [-6.49, 2.46, 22.63], [-5.11, 4.4, 22.63], [-8.99, 1.66, 23.22], [-6.64, 0.0, 23.71], [-8.84, 5.85, 24.3], [-7.46, 3.91, 24.3], [-5.25, 3.31, 25.09], [-7.61, 1.65, 25.16], [-6.51, 5.77, 25.93], [-5.1, 1.03, 25.96], [-8.98, 5.01, 26.52], [-6.65, 3.22, 26.99], [-8.86, 2.51, 27.62], [-7.43, 0.54, 27.76], [-5.16, 6.65, 28.33], [-7.56, 4.87, 28.41], [-6.53, 2.4, 29.23], [-5.17, 4.35, 28.96], [-9.01, 1.61, 29.93], [-6.49, 2.43, 53.26], [-1.84, 2.42, 53.26], [-8.87, 1.41, 51.87], [-4.16, 4.8, 52.13], [-1.84, 4.4, 52.05], [-6.49, 4.4, 52.05], [-8.87, 4.56, 52.02], [-4.17, 1.35, 51.83], [-6.6, 6.39, 50.62], [-1.72, 6.39, 50.62], [-6.38, 3.09, 50.17], [-1.95, 3.09, 50.17], [-8.86, 4.62, 48.74], [-4.16, 1.02, 48.7], [-1.82, 1.25, 48.71], [-6.51, 1.25, 48.7], [-8.86, 1.42, 48.73], [-4.16, 4.6, 48.66], [-6.68, 6.18, 47.13], [-1.64, 6.19, 47.13], [-6.34, 2.86, 47.03], [-1.98, 2.86, 47.03], [-8.86, 1.25, 45.44], [-4.15, 4.81, 45.42], [-1.81, 4.58, 45.42], [-6.51, 4.58, 45.42], [-8.86, 4.35, 45.42], [-4.16, 1.26, 45.4], [-6.67, 6.29, 43.81], [-1.63, 6.29, 43.81], [-6.33, 2.97, 43.71], [-1.96, 2.96, 43.71], [-8.86, 4.58, 42.12], [-4.16, 1.02, 42.1], [-1.81, 1.25, 42.1], [-6.51, 1.25, 42.1], [-8.85, 1.48, 42.09], [-4.16, 4.57, 42.08], [-6.68, 6.18, 40.49], [-1.64, 6.19, 40.49], [-6.34, 2.86, 40.39], [-1.98, 2.86, 40.39], [-8.86, 1.25, 38.8], [-4.15, 4.81, 38.78], [-1.81, 4.58, 38.78], [-6.51, 4.58, 38.78], [-8.86, 4.35, 38.78], [-4.16, 1.26, 38.76], [-6.67, 6.29, 37.17], [-1.63, 6.29, 37.17], [-6.33, 2.97, 37.07], [-1.96, 2.96, 37.07], [-8.86, 4.56, 35.6], [-4.15, 1.12, 35.45], [-1.8, 1.24, 35.48], [-6.51, 1.24, 35.49], [-8.85, 1.45, 35.46], [-4.16, 4.57, 35.54], [-6.58, 5.98, 34.0], [-1.72, 5.97, 34.0], [-6.46, 2.74, 33.56], [-1.85, 2.73, 33.55], [-8.87, 1.12, 32.38], [-4.16, 4.27, 31.78], [-1.82, 4.59, 32.29], [-6.53, 4.59, 32.29], [-8.85, 4.2, 31.76], [-4.18, 1.1, 32.36], [-6.64, 6.44, 30.84], [-1.92, 6.43, 30.84]], "relaxed_positions_A": [[-1.86, 3.23, 7.22], [-4.18, 2.63, 7.74], [-2.81, 0.64, 7.89], [-0.48, 0.1, 8.49], [-2.8, 5.0, 8.61], [-1.78, 2.42, 9.43], [-0.39, 4.45, 9.16], [-4.26, 1.73, 9.96], [-1.91, 6.61, 10.41], [-4.16, 5.86, 11.0], [-2.75, 3.95, 11.0], [-0.56, 3.34, 11.81], [-2.9, 1.66, 11.89], [-1.79, 5.78, 12.66], [-0.41, 1.08, 12.66], [-4.29, 4.99, 13.24], [-1.94, 3.32, 13.74], [-4.14, 2.53, 14.32], [-2.76, 0.58, 14.32], [-0.56, 0.0, 15.12], [-2.92, 4.99, 15.19], [-1.79, 2.46, 15.99], [-0.41, 4.4, 15.99], [-4.29, 1.66, 16.57], [-1.94, 0.0, 17.06], [-4.14, 5.85, 17.65], [-2.76, 3.91, 17.65], [-0.56, 3.32, 18.45], [-2.92, 1.66, 18.51], [-1.79, 5.78, 19.31], [-0.41, 1.08, 19.31], [-4.29, 4.99, 19.89], [-1.94, 3.32, 20.39], [-4.14, 2.53, 20.97], [-2.76, 0.58, 20.97], [-0.56, 0.0, 21.77], [-2.92, 4.99, 21.83], [-1.79, 2.46, 22.63], [-0.41, 4.4, 22.63], [-4.29, 1.66, 23.22], [-1.94, 0.0, 23.71], [-4.14, 5.85, 24.3], [-2.76, 3.91, 24.3], [-0.56, 3.31, 25.08], [-2.9, 1.65, 25.15], [-1.79, 5.77, 25.93], [-0.4, 1.03, 25.96], [-4.27, 4.99, 26.54], [-1.94, 3.22, 27.0], [-4.16, 2.48, 27.6], [-2.73, 0.53, 27.8], [-0.46, 6.62, 28.34], [-2.85, 4.85, 28.42], [-1.8, 2.41, 29.21], [-0.45, 4.34, 29.01], [-4.31, 1.63, 29.93], [-6.56, 3.23, 7.22], [-8.88, 2.63, 7.74], [-7.51, 0.64, 7.89], [-5.18, 0.1, 8.49], [-7.5, 5.0, 8.61], [-6.48, 2.42, 9.43], [-5.09, 4.45, 9.16], [-8.96, 1.73, 9.96], [-6.61, 6.61, 10.41], [-8.86, 5.86, 11.0], [-7.45, 3.95, 11.0], [-5.26, 3.34, 11.81], [-7.6, 1.66, 11.89], [-6.49, 5.78, 12.66], [-5.11, 1.08, 12.66], [-8.99, 4.99, 13.24], [-6.64, 3.32, 13.74], [-8.84, 2.53, 14.32], [-7.46, 0.58, 14.32], [-5.27, 0.0, 15.12], [-7.62, 4.99, 15.19], [-6.49, 2.46, 15.99], [-5.11, 4.4, 15.99], [-8.99, 1.66, 16.57], [-6.64, 0.0, 17.06], [-8.84, 5.85, 17.65], [-7.46, 3.91, 17.65], [-5.27, 3.32, 18.45], [-7.62, 1.66, 18.51], [-6.49, 5.78, 19.31], [-5.11, 1.08, 19.31], [-8.99, 4.99, 19.89], [-6.64, 3.32, 20.39], [-8.84, 2.53, 20.97], [-7.46, 0.58, 20.97], [-5.27, 0.0, 21.77], [-7.62, 4.99, 21.83], [-6.49, 2.46, 22.63], [-5.11, 4.4, 22.63], [-8.99, 1.66, 23.22], [-6.64, 0.0, 23.71], [-8.84, 5.85, 24.3], [-7.46, 3.91, 24.3], [-5.26, 3.31, 25.08], [-7.61, 1.65, 25.15], [-6.5, 5.77, 25.93], [-5.1, 1.03, 25.96], [-8.97, 5.0, 26.54], [-6.64, 3.22, 26.99], [-8.86, 2.48, 27.6], [-7.44, 0.53, 27.8], [-5.16, 6.62, 28.34], [-7.55, 4.85, 28.42], [-6.51, 2.41, 29.21], [-5.15, 4.34, 29.02], [-9.0, 1.63, 29.93], [-6.5, 2.47, 53.31], [-1.85, 2.47, 53.31], [-8.87, 1.45, 51.92], [-4.17, 4.84, 52.18], [-1.85, 4.44, 52.1], [-6.5, 4.44, 52.1], [-8.87, 4.61, 52.07], [-4.17, 1.39, 51.87], [-6.61, 6.44, 50.67], [-1.73, 6.44, 50.66], [-6.38, 3.13, 50.22], [-1.96, 3.13, 50.22], [-8.87, 4.66, 48.79], [-4.17, 1.06, 48.75], [-1.82, 1.3, 48.75], [-6.52, 1.3, 48.75], [-8.87, 1.46, 48.78], [-4.17, 4.65, 48.71], [-6.68, 6.22, 47.18], [-1.65, 6.23, 47.18], [-6.35, 2.91, 47.08], [-1.99, 2.9, 47.08], [-8.87, 1.29, 45.49], [-4.16, 4.85, 45.47], [-1.82, 4.62, 45.47], [-6.52, 4.62, 45.47], [-8.87, 4.39, 45.47], [-4.17, 1.3, 45.44], [-6.68, 6.33, 43.86], [-1.64, 6.33, 43.86], [-6.34, 3.01, 43.76], [-1.97, 3.01, 43.75], [-8.87, 4.62, 42.16], [-4.17, 1.06, 42.15], [-1.81, 1.29, 42.15], [-6.52, 1.29, 42.15], [-8.86, 1.52, 42.14], [-4.17, 4.61, 42.12], [-6.68, 6.22, 40.53], [-1.65, 6.23, 40.54], [-6.35, 2.91, 40.44], [-1.99, 2.9, 40.44], [-8.87, 1.29, 38.84], [-4.16, 4.85, 38.83], [-1.82, 4.62, 38.83], [-6.52, 4.62, 38.83], [-8.87, 4.39, 38.83], [-4.17, 1.3, 38.8], [-6.68, 6.33, 37.22], [-1.64, 6.33, 37.22], [-6.34, 3.01, 37.12], [-1.97, 3.01, 37.11], [-8.86, 4.59, 35.61], [-4.16, 1.16, 35.51], [-1.8, 1.28, 35.51], [-6.51, 1.28, 35.52], [-8.86, 1.49, 35.52], [-4.16, 4.61, 35.55], [-6.59, 6.03, 34.04], [-1.73, 6.03, 34.04], [-6.47, 2.8, 33.63], [-1.86, 2.79, 33.63], [-8.87, 1.16, 32.36], [-4.16, 4.36, 31.92], [-1.82, 4.65, 32.33], [-6.54, 4.65, 32.33], [-8.86, 4.27, 31.89], [-4.17, 1.15, 32.34], [-6.62, 6.47, 30.89], [-1.89, 6.47, 30.89]], "largest_force_eV_per_A": 0.042}, "notes_on_the_results": {"warnings": ["Alone, the slab of RuSi has states deep in its gap, as a face that isn't fully reconstructed does. Its bare levels, the dipole and the work may therefore be far from a real surface's, and so may the line-up where the crystals hardly bond.", "Ca₃SiO's bare levels, and so the dipole, are those of its partly filled plane, and may be far from a real surface's. So may the line-up, where the crystals hardly bond.", "In r²SCAN's narrower gaps the two crystals' bands overlap, so charge that passes between them may make the offsets too small."]}, "run_times": ["structure search with the learned potential PET-MAD and D3 (182 atoms): 421 s on 16 vCPUs (AMD EPYC).", "r²SCAN+rVV10 potentials and edges of a bulk crystal in our DFT code, 2 runs (8 to 20 atoms): 6 s each on 16 vCPUs (AMD EPYC).", "HSE06 band edges of a bulk crystal in our DFT code (8 atoms): 9 s on 16 vCPUs (AMD EPYC).", "HSE06 band edges of a bulk crystal in our DFT code (20 atoms): 9 s on 60 vCPUs (AMD EPYC).", "r²SCAN+rVV10 relaxation of a slab in our DFT code, 4 runs (112 to 182 atoms): 278 to 1,373 s each on 16 vCPUs (Intel Xeon).", "r²SCAN+rVV10 single point of a slab in our DFT code, 4 runs (112 to 182 atoms): 86 to 312 s each on 16 vCPUs (Intel Xeon).", "r²SCAN+rVV10 relaxation of a slab in our DFT code, 3 runs (70 atoms): 312 to 421 s each on 16 vCPUs (Intel Xeon).", "r²SCAN+rVV10 single point of a slab in our DFT code, 3 runs (70 atoms): 157 to 297 s each on 16 vCPUs (Intel Xeon)."]}